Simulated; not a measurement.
{"title": "Diffusion of Cd through Ti₂N, as an interstitial", "series": ["Cd in conducting nitrides, between the sites", "Guests in Ti₂N, between the sites"], "method": "Plane-wave PAW DFT in our DFT code, in a neutral periodic cell of the ideal crystal, of fixed size, at 0 K, with no zero-point energy or spin–orbit coupling. The learned potential PET-MAD-S 1.6 proposed starting structures, and gives none of the values. r²SCAN relaxed them with quicker settings: a 2×2×2 k-mesh, a smearing of 0.2 eV, coarser grids, larger cores for a host's late metals, and plane waves that fade out around 390 eV. r²SCAN's energies are single points at those structures, on a 6×6×6 mesh (interpolated from a coarser one) with that cutoff at 510 eV and a search for lower electronic and magnetic states, and are extrapolated from a smearing of 0.1 eV to none. PBEsol, RPBE and optB86b-vdW gave single points on the coarse mesh, with spin only where r²SCAN has moments and with those structures stretched to each one's own lattice, and take r²SCAN's correction for the mesh.", "search": "The potential found 14 forms and tried 62 paths between them. r²SCAN then made 18 relaxations, screened the saddles that could matter by single points, and made 8 climbing-image elastic bands, from bent starts. No saddle's vibrations were calculated. The search lets the guest push out a host atom that stays near, but adds no other defect to the ideal crystal. This is diffusion through the perfect lattice, while in a real film grain boundaries are often much faster.", "definitions": "The migration barrier is the highest saddle of the lowest path found on which the guest can travel without end, over the defect's lowest form. The highest saddle over the guest's own element is the solution energy plus the barrier. The guest comes from hexagonal close-packed Cd. A relaxation volume is by how much the defect would swell the crystal at a fixed shape (which the bulk modulus also assumes), and directions are on the conventional cell's three axes.", "known_errors": "Interstitials' barriers in compounds haven't been checked against measurements. In tests, a final mesh 1.6 times as dense moved 9 barriers by 0.01 eV on average (0.4% of their size, and 0.03 eV at most), and 21 vacancies' formation energies by 0.03 eV on average (1.4% of their size, and 0.13 eV at most). Cells of twice the size moved 14 barriers by 0.09 eV on average (3.0% of their size, and 0.39 eV at most), and 12 vacancies' formation energies by 0.07 eV on average (2.3% of their size, and 0.29 eV at most). VASP in our DFT code's place moved 7 barriers by 0.01 eV on average (0.3% of their size, and 0.02 eV at most), and 4 vacancies' formation energies by 0.01 eV on average (0.3% of their size, and 0.02 eV at most). The search can miss a lower path or form. Of 53 routes that a test searched again, twice as hard and with other potentials, 4 ended with a saddle or a resting form over 0.1 eV lower, and 2 with one that much higher, by up to 23% of the barrier. ", "host": {"name": "Ti₂N", "structure": "anti-rutile", "space_group": "P4_2/mnm (136)", "r²SCAN lattice constants, Å": [4.935, 4.935, 3.023], "r²SCAN bulk modulus, GPa": 217, "supercell": "96 sites, at least 11.57 Å from their images", "formation energy, eV per atom": {"r²SCAN": -1.47, "PBEsol": -1.47, "RPBE": -1.18, "optB86b-vdW": -1.45}, "r²SCAN chemical potentials, in eV from the pure elements'": {"Ti-rich": {"Ti": 0.0, "N": -4.4}, "N-rich": {"Ti": -2.2, "N": 0.0}}}, "values": {"migration barrier, eV": {"r²SCAN": 0.32, "PBEsol": 0.33, "RPBE": 0.29, "optB86b-vdW": 0.31}, "solution energy, eV": {"r²SCAN": 6.42, "PBEsol": 6.14, "RPBE": 6.3, "optB86b-vdW": 5.99}, "highest saddle over the guest's own element, eV": {"r²SCAN": 6.73, "PBEsol": 6.47, "RPBE": 6.59, "optB86b-vdW": 6.29}, "directions": "That barrier is for travel along [0 0 1] or any equivalent.", "migration barrier in all three dimensions, eV": {"r²SCAN": 2.31, "PBEsol": 2.4, "RPBE": 2.09, "optB86b-vdW": 2.3}, "agreement": "r²SCAN, PBEsol, RPBE and optB86b-vdW put the migration barrier from 0.29 to 0.33 eV, a spread of 13% of r²SCAN's value."}, "rates": {"about": "Each is log₁₀ of a rate in s⁻¹, as ν exp(−E/kT) with that functional's energy. ν is 2.5 THz, the frequency in a sine-shaped well of the limiting hop's r²SCAN height, length and mass. That leaves out the entropy and the number of equivalent hops, which can add two or more decades, and an error of 0.1 eV is 0.75 decades at 400 °C. Where the barrier is under a few kT, this law doesn't hold.", "one interstitial's passages over the highest saddle": {"100 °C": {"r²SCAN": 8.1, "PBEsol": 7.9, "RPBE": 8.5, "optB86b-vdW": 8.2}, "400 °C": {"r²SCAN": 10.0, "PBEsol": 9.9, "RPBE": 10.2, "optB86b-vdW": 10.1}, "800 °C": {"r²SCAN": 10.9, "PBEsol": 10.8, "RPBE": 11.0, "optB86b-vdW": 10.9}}}, "the lowest form, in r²SCAN": {"form": "The guest lies off the sites, 1.93 Å from the nearest.", "guest's nearest atoms' distances, Å": {"Ti": [2.4, 2.4, 2.4, 2.4, 2.85, 2.85, 2.85, 2.85], "N": [2.66, 2.66, 2.66, 2.66]}, "guest's moment, μB": 0.0, "relaxation volume, Å³": 16.9, "atoms around the guest (x y z from it, Å)": "Ti 1.82 -1.31 0.86; Ti -1.82 1.31 0.86; Ti -1.31 -1.82 -0.86; Ti 1.31 1.82 -0.86; N -0.02 -2.55 0.74; N 2.55 -0.02 -0.74; N 0.02 2.55 0.74; N -2.55 0.02 -0.74; Ti -0.99 -1.46 2.24; Ti 0.99 1.46 2.24; Ti 1.46 -0.99 -2.24; Ti -1.46 0.99 -2.24; N 2.51 -0.02 2.28; N -0.02 -2.51 -2.28; N -2.51 0.02 2.28; N 0.02 2.51 -2.28"}, "the highest saddle, in r²SCAN": {"on a hop in which": "the guest moves 1.51 Å", "guest's nearest atoms' distances, Å": {"Ti": [2.35, 2.35, 2.54, 2.54, 2.55, 2.55], "N": [2.55, 2.55, 2.95, 2.95, 2.95, 2.95]}, "guest's moment, μB": 0.0, "relaxation volume, Å³": 17.4, "atoms around the guest (x y z from it, Å)": "Ti -1.38 1.90 0.00; Ti 1.38 -1.90 0.00; Ti -1.63 -1.16 1.57; Ti -1.63 -1.16 -1.57; Ti 1.63 1.16 1.57; N -2.55 -0.02 0.00; Ti 1.63 1.16 -1.57; N 2.55 0.02 0.00; N -0.03 2.54 1.51; N -0.03 2.54 -1.51; N 0.04 -2.54 1.51; N 0.04 -2.54 -1.51; Ti -0.99 1.47 2.99; Ti -0.99 1.47 -2.99; Ti 1.00 -1.47 2.99; Ti 1.00 -1.47 -2.99"}, "path": {"about": "Energies here are r²SCAN's with the quicker settings, over form A, which is the lowest with the final ones. These hops can be repeated without end, and each round advances the guest by 1.51 Å along [0 0 1] on average.", "forms": {"A": {"energy, eV": 0.0, "form": "The guest lies off the sites, 1.93 Å from the nearest."}}, "hops": [{"from": "A", "to": "A", "in which": "the guest moves 1.51 Å", "top, eV": 0.32}]}, "run_times": ["r²SCAN relaxation of the perfect supercell, in our DFT code (96 atoms): 59 s on 16 vCPUs (AMD EPYC).", "r²SCAN single points at the full cutoff, on the fine mesh with a search for lower electronic states, and on the coarse mesh, in our DFT code (96 atoms): 1,086 s on 16 vCPUs (Intel Xeon).", "single points in PBEsol, RPBE, optB86b-vdW, in our DFT code (96 atoms): 85 s on 8 vCPUs (AMD EPYC).", "relaxations of a reference crystal or molecule in each functional, in our DFT code, 8 runs (2 to 6 atoms): 7 to 43 s each on 8 vCPUs (AMD EPYC).", "a search for forms and paths with the learned potential PET-MAD-S 1.6, which only proposes structures (97 atoms): 1,317 s on 8 vCPUs (AMD EPYC).", "a stretch of the search for the lowest path, which is many r²SCAN relaxations and elastic bands, in our DFT code (97 atoms): 195 s on one H100.", "r²SCAN single points at the full cutoff, on the fine mesh with a search for lower electronic states, and on the coarse mesh, in our DFT code, 4 runs (97 atoms): 29 to 48 s each on one H100.", "single points in PBEsol, RPBE, optB86b-vdW, in our DFT code (97 atoms): 41 s on one H100."]}